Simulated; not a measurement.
{"formula": "CaBiO(PO4)", "space_group": "P-1", "property": "phonon spectrum", "method": {"name": "harmonic phonons by finite displacements in r²SCAN", "program": "The DFT code for the forces and phonopy 4.13 for the interpolation, with our own scripts for the force constants and sums", "known_error": "In our tests of r²SCAN on insulators without moments, the highest optical frequency at Γ, without any longitudinal shift, was typically 1.3% from the measured one (91 crystals) and the entropy at 298 K 1.2% (62), with nine in ten within about 6 and 4%, but one soft polar mode was 30% too low."}, "notes": ["The force constants are from frozen waves at 8 distinct wavevectors, on a superlattice that is at least 11 Å across.", "The LO–TO splitting is from Born charges and ε∞ found by perturbation theory with r²SCAN.", "The optical frequencies at Γ are without the shift of the longitudinal modes.", "The sums over the modes are given whether or not the crystal survives to each temperature, and leave out anharmonicity and thermal expansion.", "An instability between the calculated wavevectors could be missed, as could a weak one to a uniform strain.", "The Debye temperature is that of a Debye spectrum with the same mean frequency, and can lie far from the usual one, which rests on the sound waves.", "Wavevectors q are in the reciprocal axes of the conventional cell.", "The vibrations are calculated without spin–orbit coupling, which can shift them with such heavy atoms.", "The remaining notes are on the crystal's structure and ground state.", "With spin–orbit coupling a gap in r²SCAN is usually too narrow, so it needn't be nearer the real one than the gap without."], "caution": "Some of these results are doubtful; see the notes after them.", "structure": {"cell": {"a": 5.569, "b": 6.676, "c": 6.923, "alpha": 106.25, "beta": 108.14, "gamma": 101.09}, "sites": [["Ca", "2i", 0.1677, 0.1047, 0.3208], ["Bi", "2i", 0.3918, 0.7286, 0.9488], ["P", "2i", 0.2009, 0.6671, 0.3808], ["O", "2i", 0.0202, 0.2307, 0.6075], ["O", "2i", 0.0869, 0.4234, 0.2302], ["O", "2i", 0.2484, 0.9991, 0.9628], ["O", "2i", 0.3775, 0.8036, 0.2984], ["O", "2i", 0.39, 0.6886, 0.6078]], "relaxed_in": "r²SCAN", "starting_structure": "a guess, made by putting other elements into another crystal's structure, and relaxing or resizing it with learned potentials"}, "values": {"has_imaginary_modes": false, "highest_frequency_cm-1": 1115, "optical_frequencies_at_gamma_cm-1": [77, 87, 104, 112, 115, 131, 134, 148, 160, 173, 174, 181, 185, 201, 204, 214, 231, 240, 244, 249, 256, 294, 302, 397, 403, 419, 435, 442, 463, 521, 539, 551, 557, 561, 584, 584, 606, 943, 944, 962, 964, 1015, 1032, 1052, 1070], "highest_longitudinal_frequency_at_gamma_cm-1": 1115, "frequencies_at_zone_boundary_cm-1": {"q = (0, 1/2, 1/2)": [34, 67, 76, 82, 82, 99, 112, 121, 127, 140, 148, 162, 178, 181, 195, 204, 215, 222, 222, 227, 246, 248, 286, 295, 297, 324, 399, 400, 419, 429, 437, 466, 532, 541, 552, 557, 574, 585, 595, 603, 939, 949, 994, 996, 1019, 1040, 1072, 1081], "q = (0, 1/2, 0)": [37, 66, 72, 73, 76, 102, 110, 120, 129, 140, 159, 168, 169, 174, 180, 192, 196, 215, 219, 220, 247, 252, 257, 258, 301, 302, 402, 404, 421, 435, 442, 469, 536, 544, 557, 562, 577, 592, 593, 615, 936, 950, 963, 967, 1009, 1051, 1060, 1105], "q = (1/2, 1/2, 0)": [43, 62, 71, 81, 88, 120, 123, 127, 130, 142, 152, 162, 171, 176, 177, 205, 206, 208, 219, 225, 239, 252, 253, 280, 290, 317, 398, 406, 419, 423, 476, 484, 530, 539, 543, 550, 563, 580, 599, 606, 941, 946, 963, 968, 1024, 1024, 1059, 1104], "q = (1/2, 0, 0)": [53, 58, 66, 67, 78, 113, 117, 118, 129, 131, 141, 165, 172, 174, 183, 184, 209, 212, 219, 229, 240, 250, 254, 267, 287, 319, 397, 419, 438, 438, 474, 479, 526, 537, 548, 548, 573, 576, 596, 604, 938, 948, 962, 965, 1019, 1039, 1082, 1091], "q = (0, 0, 1/2)": [55, 55, 61, 84, 97, 97, 109, 109, 126, 126, 160, 166, 172, 178, 184, 192, 200, 209, 232, 238, 249, 253, 279, 301, 311, 324, 399, 405, 418, 435, 443, 468, 517, 542, 554, 556, 571, 584, 590, 604, 942, 948, 981, 994, 1009, 1050, 1075, 1105], "q = (1/2, 0, 1/2)": [61, 67, 68, 90, 94, 105, 113, 128, 133, 140, 149, 164, 167, 172, 176, 193, 207, 217, 226, 240, 249, 256, 285, 293, 294, 331, 390, 409, 427, 429, 476, 477, 523, 543, 547, 549, 573, 578, 590, 601, 940, 946, 994, 1005, 1016, 1037, 1063, 1079], "q = (1/2, 1/2, 1/2)": [61, 73, 76, 88, 89, 117, 125, 131, 136, 144, 150, 160, 172, 177, 188, 198, 201, 220, 224, 242, 256, 262, 276, 291, 300, 327, 393, 402, 418, 437, 471, 475, 526, 533, 544, 559, 560, 590, 593, 601, 944, 945, 987, 1004, 1023, 1034, 1047, 1093]}, "dispersion_cm-1": {"(ζ, 0, 0)": {"ζ = 0": [0, 0, 0, 77, 87, 107, 113, 122, 134, 136, 148, 160, 173, 174, 182, 185, 202, 204, 222, 231, 240, 244, 256, 293, 298, 302, 403, 411, 419, 438, 463, 483, 525, 540, 551, 561, 561, 584, 605, 606, 943, 944, 964, 964, 1015, 1046, 1070, 1104], "ζ = 1/4*": [21, 41, 61, 75, 87, 107, 114, 119, 129, 135, 151, 160, 172, 174, 176, 192, 202, 207, 215, 231, 241, 243, 258, 282, 290, 312, 398, 417, 431, 435, 472, 480, 520, 539, 547, 560, 568, 581, 599, 606, 939, 948, 964, 964, 1016, 1044, 1075, 1097], "ζ = 1/2": [53, 58, 66, 67, 78, 113, 117, 118, 129, 131, 141, 165, 172, 174, 183, 184, 209, 212, 219, 229, 240, 250, 254, 267, 287, 319, 397, 419, 438, 438, 474, 479, 526, 537, 548, 548, 573, 576, 596, 604, 938, 948, 962, 965, 1019, 1039, 1082, 1091]}, "(0, ζ, 0)": {"ζ = 0": [0, 0, 0, 77, 87, 113, 113, 120, 131, 134, 148, 161, 173, 174, 182, 185, 201, 204, 225, 231, 240, 248, 256, 283, 296, 302, 403, 403, 419, 435, 455, 463, 534, 547, 551, 561, 584, 584, 605, 614, 943, 944, 964, 965, 1015, 1044, 1070, 1101], "ζ = 1/4*": [22, 41, 56, 77, 83, 106, 110, 116, 133, 136, 151, 162, 172, 177, 179, 197, 203, 206, 211, 227, 239, 253, 257, 276, 298, 302, 402, 404, 419, 437, 445, 468, 533, 543, 556, 560, 581, 589, 600, 615, 937, 950, 963, 966, 1012, 1047, 1065, 1103], "ζ = 1/2": [37, 66, 72, 73, 76, 102, 110, 120, 129, 140, 159, 168, 169, 174, 180, 192, 196, 215, 219, 220, 247, 252, 257, 258, 301, 302, 402, 404, 421, 435, 442, 469, 536, 544, 557, 562, 577, 592, 593, 615, 936, 950, 963, 967, 1009, 1051, 1060, 1105]}, "(0, 0, ζ)": {"ζ = 0": [0, 0, 0, 77, 87, 105, 113, 116, 132, 134, 148, 168, 173, 174, 183, 185, 204, 211, 231, 240, 244, 247, 256, 275, 302, 330, 403, 403, 419, 436, 461, 463, 521, 546, 551, 561, 561, 584, 590, 605, 944, 950, 964, 989, 1015, 1052, 1070, 1110], "ζ = 1/4*": [24, 41, 61, 80, 90, 101, 109, 114, 130, 131, 153, 166, 174, 179, 183, 189, 200, 212, 232, 240, 242, 253, 271, 289, 296, 330, 401, 403, 419, 438, 450, 467, 519, 544, 551, 558, 568, 584, 590, 605, 941, 950, 972, 998, 1007, 1051, 1072, 1108], "ζ = 1/2": [55, 55, 61, 84, 97, 97, 109, 109, 126, 126, 160, 166, 172, 178, 184, 192, 200, 209, 232, 238, 249, 253, 279, 301, 311, 324, 399, 405, 418, 435, 443, 468, 517, 542, 554, 556, 571, 584, 590, 604, 942, 948, 981, 994, 1009, 1050, 1075, 1105]}}, "density_of_states": {"bin_width_cm-1": 100, "percent_of_modes": [11, 22, 19, 4, 11, 14, 2, 0, 0, 8, 9, 0]}, "mean_frequency_cm-1": 411, "mean_frequency_by_element_cm-1": {"Ca": 205, "Bi": 112, "P": 635, "O": 467}, "debye_temperature_of_the_mean_frequency_K": 788, "widest_gap_cm-1": 321, "branch_groups": [{"branches": 26, "range_cm-1": [0, 357], "kinetic_energy_percent": {"O": 47, "Ca": 23, "Bi": 23}}, {"branches": 6, "range_cm-1": [390, 489], "kinetic_energy_percent": {"O": 97}}, {"branches": 8, "range_cm-1": [517, 615], "kinetic_energy_percent": {"O": 81, "P": 17}}, {"branches": 2, "range_cm-1": [936, 952], "kinetic_energy_percent": {"O": 91}}, {"branches": 6, "range_cm-1": [961, 1115], "kinetic_energy_percent": {"O": 60, "P": 40}}], "zero_point_energy_meV_per_atom": 76.4, "vibrational_free_energy_meV_per_atom": {"50 K": 76, "100 K": 74, "200 K": 64, "298 K": 46, "600 K": -42, "1000 K": -213}, "vibrational_entropy_J_per_K_mol_atoms": {"50 K": 1.9, "100 K": 6.1, "200 K": 14.0, "298 K": 20.5, "600 K": 34.7, "1000 K": 46.6}, "isochoric_heat_capacity_J_per_K_mol_atoms": {"50 K": 3.7, "100 K": 8.6, "200 K": 14.5, "298 K": 17.9, "600 K": 22.3, "1000 K": 23.9}, "isochoric_specific_heat_at_298_K_J_per_g_K": 0.398, "mean_on_site_force_constant_N_per_m": {"Ca": 113, "Bi": 246, "P": 990, "O": 287}, "rms_displacement_along_one_axis_at_298_K_Å": null, "rms_displacement_along_one_axis_at_0_K_Å": null, "rms_displacement_by_axis_at_298_K_Å": null}, "ground_state": {"method": "r²SCAN", "program": "dft", "energy_above_hull_meV_per_atom": 0, "magnetic_order": "none"}, "notes_on_the_results": {"notes": ["No mode is imaginary at the wavevectors that were calculated. Between them the interpolation dips to 9i cm⁻¹ in a few modes, which is probably its own error. Calculated directly at q = (1/8, −1/8, 0), where it gave 6i, the lowest mode is 13 cm⁻¹.", "The zone's boundary is listed only where a wave doubles the cell. The softest mode there has 70% of its kinetic energy on Bi and 16% on O.", "The displacements are unsettled and may be far off, and the sums at 50 to 200 K are less sure than the rest, since they rest on the longest waves, which the interpolation makes too soft.", "The dispersion's lines are in the reciprocal axes of the conventional cell, and run from Γ up to the wave that doubles the primitive cell. A point with * is interpolated, which is least sure for the lowest branches, and can make a real mode imaginary. At ζ = 0 the longitudinal modes have their shift for that direction. Here the interpolation may well make the lowest modes too soft.", "The remaining notes are on the crystal's structure and ground state.", "Without spin–orbit coupling, a wide gap in r²SCAN of an oxide of Bi is typically within about 10% of the measured edge of absorption."]}, "run_times": {"this_property": ["r²SCAN single point, 50 runs (16 atoms): from 20 s (4×4×4 k-mesh) to 47 s (96 k-points) on 4 vCPUs (AMD EPYC), summing to 21 min.", "r²SCAN single point, 192 runs: from 11 s (32 atoms, 32 k-points) to 2.3 min (128 atoms, 12 k-points) on 16 vCPUs, summing to 87 min.", "r²SCAN DFPT permittivity and Born charges with their ground state (16 atoms, 48 k-points, further k-points of its own for the field's response): 18 s on 16 vCPUs (AMD EPYC).", "phonopy, phonon spectrum and thermal properties from given force constants (16 atoms): 21 s on 4 vCPUs (Intel Xeon).", "phonopy, phonon density of states from given force constants (16 atoms): 8 s on 4 vCPUs (Intel Xeon).", "phonopy, phonon dispersion from given force constants (16 atoms): 2 s on 4 vCPUs (Intel Xeon).", "Together these used 25 vCPU-hours."]}}